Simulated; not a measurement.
{"formula": "LiMg4Fe2H13", "space_group": "P6_3/mmc", "property": "orbital make-up of the electronic states", "method": {"name": "r²SCAN, with Löwdin's projections of the states", "program": "our DFT code", "known_error": "In our tests on 61 crystals, our DFT code and VASP agreed within 0.05 eV on a centre and 1 point on a share nine times in ten, but another choice of orbitals often changes a share by 10 to 60% of itself, and typically moves a centre by 0.1 eV, or by 0.3 for an early metal's d and 0.7 for a metal's p."}, "notes": ["Our DFT code projects the states on free atoms' orbitals, made orthogonal by Löwdin's method, and our own script averages over energy, so counts and shares are approximate.", "A shell's centre is the mean energy of the middle 80% of its filled states, over all its element's atoms, and its marks are the means around their 10% and 90% points. Its count includes its share of the bonds, so a formally empty shell has one too.", "Energies are from the valence-band top, and states are counted down to −12 eV. A shell may have gaps between its marks, so its centre is a mean and needn't be a level. Weight in a distant band can pull a mark far out, and the centre too.", "The shares of the highest filled and the lowest empty state are means over any states that are degenerate with them. Those within 0.3 eV can differ, since a flatter band nearby can outweigh that state.", "The rest of the states lies in shells that aren't named, such as most elements' outer s, or in no orbital, as between the atoms. Most metals' empty p shells aren't projected on, so their neighbours' counts and shares take in part of that weight.", "The remaining notes are on the crystal's structure and ground state.", "The gap in r²SCAN is typically 20 to 30% too narrow, by our tests."], "values": {"filled_shells": {"Fe 3d": {"electrons_per_atom": 7.3, "centre_eV": -0.89, "lower_mark_eV": -3.7, "upper_mark_eV": -0.1}, "H 1s": {"electrons_per_atom": 1.4, "centre_eV": -3.86, "lower_mark_eV": -7.0, "upper_mark_eV": -2.1}}, "shares_within_0.3_eV_of_the_valence_band_top_percent": {"Fe 3d": 93, "H 1s": 2, "the rest": 4}, "shares_within_0.3_eV_of_the_conduction_band_bottom_percent": {"Fe 3d": 55, "H 1s": 28, "the rest": 17}, "shares_of_the_highest_filled_state_percent": {"Fe 3d": 96, "H 1s": 2, "the rest": 2}, "shares_of_the_lowest_empty_state_percent": {"Fe 3d": 58, "H 1s": 27, "the rest": 15}}, "structure": {"cell": {"a": 4.495, "c": 17.823}, "sites": [["Li", "2c", "1/3", "2/3", 0.25], ["Mg", "4e", 0, 0, 0.1471], ["Mg", "4f", "1/3", "2/3", 0.5525], ["Fe", "4f", "1/3", "2/3", 0.1032], ["H", "2b", 0, 0, 0.25], ["H", "12k", 0.1716, 0.3432, 0.0527], ["H", "12k", 0.4933, 0.9866, 0.1556]], "relaxed_in": "r²SCAN", "starting_structure": "a guess, made by putting other elements into another crystal's structure, and relaxing or resizing it with learned potentials"}, "ground_state": {"method": "r²SCAN", "program": "our DFT code", "energy_above_hull_meV_per_atom": 4, "magnetic_order": "none"}, "run_times": {"this_property": ["Our DFT code, r²SCAN single point with density of states (40 atoms, 147 k-points, 784-point k-mesh for the density of states): 21 s on 16 vCPUs (AMD EPYC)."]}}